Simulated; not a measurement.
{"property": "nucleation of a metal on a surface: a small cluster, flat against heaped", "metal": "Zn", "atoms": 6, "substrate": "α-cristobalite SiO₂(101) with 4.9 single silanols per nm²", "series": ["Zn clusters on α-cristobalite SiO₂(101) with 4.9 single silanols per nm², by the number of atoms", "Clusters of 6 atoms on α-cristobalite SiO₂(101) with 4.9 single silanols per nm², by the metal", "Clusters of 6 Zn atoms, by the substrate"], "slab": "The slab was cut from the bulk crystal, with two sheets of tetrahedra. Its lowest layers are held at the bulk's places, and their cut bonds are capped with H. Its top was annealed with the learned potential PET-MAD-S 1.6, and r²SCAN+rVV10 then chose among several forms. Its cell has 112 atoms.", "method": "Plane-wave PAW DFT, with a dipole correction, a 2×2 k-mesh and 0.03 eV of Gaussian smearing, from which the energies are extrapolated to none. r²SCAN+rVV10 (cutoff 570 eV) chose the structures. PBEsol (510 eV) and rev-vdW-DF2 (510 eV) relaxed those again wherever they give a value, with no wider search. All are on r²SCAN+rVV10's lattice. HSE06+D3(BJ) (510 eV) gives single points on r²SCAN+rVV10's structures. In the DFT code each final energy had a search for lower electronic states with collinear spins, which doesn't try every magnetic order. There is no spin–orbit, zero-point or thermal term, and no vibrations were calculated. The free atom is in each method's lowest state, which needn't be the real atom's.", "search": "The learned potentials PET-MAD-S v1.6.0 and PET-OMat-S v1.0.0 (with D3) and a third one relaxed 490 random, grown and altered starts, and any that split or came within 4.3 Å of its periodic image was dropped. r²SCAN+rVV10 at 450 eV on a 1×1 k-mesh shifted off Γ began to relax 19 of their low structures, and went on with 8, of which 3 had the full settings. A potential also chose some of the relaxations' steps, but every structure here ends on DFT's own forces (at most 0.06 eV/Å, or 0.08 in the other relaxed methods).", "definitions": "A cluster is heaped if an atom sits on top of others, or stands over 1.2 Å above one and clearly further from the slab, so an upright one counts. Any other is called flat, and can be tilted, puckered or even three-dimensional. Either may be a saddle. One under which a bond of the slab has parted counts apart, as reacted. Reactions, alloying and defects weren't searched for. But for their difference, the energies are of the lower of flat and heaped, and a positive binding is a gain.", "known_errors": "This method missed our own marks against measurements. In r²SCAN+rVV10, dimers' binding on metals had a median error of 47% (0.09 eV; always guessing the measured median gives 34%), too strong in 6 of 14, with the right sign in 10 of 11 changes over 0.1 eV. Lone atoms' binding, nearly all on metals, had a median error of 26% (0.53 eV; always guessing the measured median gives 15%), too strong in 21 of 26, with the right sign in 48 of 62 changes over 0.1 eV. Whether the flat cluster of six is the lower gave the observed wetting in 50 of 59 pairs, and wrongly said 'wets' in 9 and 'does not wet' in 0, while guessing that metals alone are wetted gets 50. No nitride, silica or passivated face was among these. A search of twice the effort from another seed, on 25 random pairs of this sort, ended over 0.1 eV lower for 8 of 129 structures and as much higher for 1 (by at most 1.2 eV, or 11% of that one's binding against free atoms). It found 6 forms that the first hadn't, and missed 3. With a denser mesh (and a metal one layer thicker) or a wider sheet, the binding per atom of 12 clusters of four against free atoms moved by at most 0.09 eV (2%). Heaped less flat moved by at most 0.11 eV (10% of its mean size), but for one case whose new search missed the lowest heap, by 2.0 eV.", "doubts": ["Some of these results are doubtful; see the notes after them."], "note": "Its flat form's atoms differ in height by 1.5 Å, so that form isn't a level layer.", "energies_eV": {"heaped less flat, for the whole cluster (positive if flat is lower)": {"r²SCAN+rVV10": -0.27, "PBEsol": -0.29, "rev-vdW-DF2": -0.22, "HSE06+D3(BJ)": -0.28}, "binding per atom, against lone adatoms": {"r²SCAN+rVV10": 0.34, "PBEsol": 0.37, "rev-vdW-DF2": 0.14, "HSE06+D3(BJ)": 0.1}, "binding of the last atom, against a lone adatom": {"r²SCAN+rVV10": 0.4, "PBEsol": 0.33, "rev-vdW-DF2": 0.23}, "energy per atom over the bulk metal": {"r²SCAN+rVV10": 1.19, "PBEsol": 1.15, "rev-vdW-DF2": 0.84}, "binding per atom, against free atoms": {"r²SCAN+rVV10": 0.5, "PBEsol": 0.43, "rev-vdW-DF2": 0.26, "HSE06+D3(BJ)": 0.39}, "binding against two clusters, of 4 and 2 atoms": {"r²SCAN+rVV10": 0.52, "PBEsol": 0.48, "rev-vdW-DF2": 0.28, "HSE06+D3(BJ)": 0.19}, "binding against two clusters, of 3 and 3 atoms": {"r²SCAN+rVV10": 1.06, "PBEsol": 1.08, "rev-vdW-DF2": 0.53}}, "agreement_on_the_sign": {"heaped less flat, for the whole cluster (positive if flat is lower)": "all 4 methods agree", "binding per atom, against lone adatoms": "all 4 methods agree"}, "structures_in_r²SCAN+rVV10": {"surface_cell_ang": [[12.86, 0.0], [-2.05, 12.69]], "flat": {"shape": "planar", "raised_atoms": 0, "distances_between_neighbours_ang": [2.52, 2.53, 2.53, 2.56, 2.57, 2.58, 2.75, 2.87, 2.9], "each_atom's_nearest_in_the_slab_ang": ["O 3.37", "O 2.70, H 3.03", "H 2.79, O 3.03", "H 2.71", "H 3.09, O 3.12", "H 3.03, O 3.12, H 3.13"], "heights_over_the_clean_slab's_highest_atom_but_H_ang": [1.4, 2.51, 1.99, 1.23, 1.58, 2.68], "largest_move_of_a_slab_atom_but_H_ang": 0.35, "bader_charge_e": 0.18, "atoms'_Hirshfeld_moments_muB": [0.0, 0.0, 0.0, 0.0, 0.0, 0.0], "moment_of_the_cell_muB": 0.0, "highest_filled_and_lowest_empty_level_on_the_mesh_from_the_vacuum_eV": [-4.92, -3.03], "binding_within_the_cluster_lifted_off_and_frozen_eV": 1.71, "binding_of_that_frozen_cluster_to_the_slab_eV": 0.99, "distance_to_its_periodic_image_ang": 8.4, "atoms_from_its_middle_ang": ["Zn 2.75 -0.73 -0.50", "Zn 0.56 -1.38 0.61", "Zn -1.55 0.29 0.09", "Zn -1.02 2.65 -0.67", "Zn 1.14 1.27 -0.32", "Zn -1.88 -2.11 0.78"], "nearest_slab_atoms_ang": ["O -0.38 -1.65 -1.91", "H 1.10 4.14 -1.48", "H -3.77 1.23 -1.33", "H -3.95 -2.20 -1.43", "H -0.45 -2.62 -1.96", "O 0.98 0.16 -3.23", "O -2.73 3.37 -3.19"]}, "heaped": {"shape": "three-dimensional", "raised_atoms": 1, "distances_between_neighbours_ang": [2.53, 2.54, 2.54, 2.56, 2.59, 2.59, 2.61, 2.67, 2.84], "each_atom's_nearest_in_the_slab_ang": ["H 2.78", "O 3.26", "H 4.32", "H 2.78, H 3.09", "H 2.76, O 2.96", "O 2.41"], "heights_over_the_clean_slab's_highest_atom_but_H_ang": [1.86, 1.6, 3.79, 1.52, 1.83, 1.2], "largest_move_of_a_slab_atom_but_H_ang": 0.28, "bader_charge_e": 0.18, "atoms'_Hirshfeld_moments_muB": [0.0, 0.0, 0.0, 0.0, 0.0, 0.0], "moment_of_the_cell_muB": 0.0, "highest_filled_and_lowest_empty_level_on_the_mesh_from_the_vacuum_eV": [-4.95, -2.64], "binding_within_the_cluster_lifted_off_and_frozen_eV": 2.12, "binding_of_that_frozen_cluster_to_the_slab_eV": 0.85, "distance_to_its_periodic_image_ang": 8.2, "atoms_from_its_middle_ang": ["Zn 0.42 0.27 -0.11", "Zn 1.65 -2.09 -0.37", "Zn -1.27 0.63 1.82", "Zn -1.78 1.63 -0.44", "Zn -1.90 -0.89 -0.13", "Zn 2.87 0.44 -0.77"], "nearest_slab_atoms_ang": ["O 4.66 -0.22 -2.23", "H -4.24 -0.03 -1.29", "H 0.55 2.66 -1.53", "O -1.22 -3.11 -1.97", "H 5.57 -0.15 -1.90", "O -3.33 1.89 -3.27", "O 0.39 -1.38 -3.28", "O 1.51 1.00 -3.77"]}}, "states_in_HSE06+D3(BJ)": {"flat": {"moment_of_the_cell_muB": 0.0, "highest_filled_and_lowest_empty_level_on_the_mesh_from_the_vacuum_eV": [-4.88, -2.73]}, "heaped": {"moment_of_the_cell_muB": 0.0, "highest_filled_and_lowest_empty_level_on_the_mesh_from_the_vacuum_eV": [-4.94, -2.37]}, "clean slab": {"band_edges_from_the_vacuum_on_a_2x2_mesh_through_Gamma_eV": [-9.17, -1.4]}, "D3's_part_of_heaped_less_flat_which_can_jump_with_coordination_eV": 0.01}, "lone_adatom": {"binding_against_the_free_atom_eV": {"r²SCAN+rVV10": 0.16, "PBEsol": 0.07, "rev-vdW-DF2": 0.12, "HSE06+D3(BJ)": 0.28}, "in_r²SCAN+rVV10": {"each_atom's_nearest_in_the_slab_ang": ["H 3.15, O 3.47, O 3.56, O 3.57, O 3.62"], "heights_over_the_clean_slab's_highest_atom_but_H_ang": [1.18], "largest_move_of_a_slab_atom_but_H_ang": 0.13, "bader_charge_e": 0.05, "atoms'_Hirshfeld_moments_muB": [0.0], "moment_of_the_cell_muB": 0.0, "highest_filled_and_lowest_empty_level_on_the_mesh_from_the_vacuum_eV": [-6.06, -1.5]}}, "free_atom's_unpaired_electrons": {"r²SCAN+rVV10": 0.0, "PBEsol": 0.0, "rev-vdW-DF2": 0.0, "HSE06+D3(BJ)": 0.0}, "bulk_metal_cohesive_energy_eV": {"r²SCAN+rVV10": 1.69, "PBEsol": 1.58, "rev-vdW-DF2": 1.1}, "clean_slab_in_r²SCAN+rVV10": {"band_edges_from_the_vacuum_on_a_2x2_mesh_through_Gamma_eV": [-8.31, -1.59]}, "other_runs": "Those of the lone adatom, the clean slab and the other references are in this pair's record of two atoms, and each smaller cluster's in its own.", "notes_on_the_results": {"doubts": ["With 5 Zn a learned potential gave a lower structure that came too near its periodic image, such as an endless chain, so a larger cell may hold a lower and longer shape."]}, "run_times": ["relaxations with a learned potential, and not DFT, 5 runs (118 atoms): 1 to 43 s each on one shared H100.", "search for a cluster's structures on the learned potential PET-MAD-S v1.6.0 (118 atoms): 930 s on 8 vCPUs (Intel Xeon).", "search for a cluster's structures on the learned potential PET-OMat-S v1.0.0 (118 atoms): 1,210 s on 8 vCPUs (AMD EPYC).", "r²SCAN+rVV10 points of a first look at a cluster, in the DFT code, 10 runs (118 atoms): 95 to 322 s each on 8 vCPUs (AMD EPYC, AMD EPYC 9755, Intel Xeon).", "r²SCAN+rVV10 points of a first look at a cluster (first steps chosen on PET-MAD-S v1.6.0, corrected to them), in the DFT code, 4 runs (118 atoms): 154 to 201 s each on 8 vCPUs (AMD EPYC, AMD EPYC 9755).", "r²SCAN+rVV10 points of a first look at a cluster (first steps chosen on PET-OMat-S v1.0.0, corrected to them), in the DFT code, 5 runs (118 atoms): 134 to 237 s each on 8 vCPUs (AMD EPYC, AMD EPYC 9755, Intel Xeon).", "r²SCAN+rVV10 points that relax a cluster, in the DFT code, 8 runs (118 atoms): 131 to 325 s each on 8 vCPUs (Intel Xeon).", "r²SCAN+rVV10 points that relax a cluster, with the search for lower states, in the DFT code, 3 runs (118 atoms): 201 to 244 s each on 16 vCPUs (AMD EPYC).", "PBEsol points that relax a cluster, with the search for lower states, in the DFT code, 2 runs (118 atoms): 136 to 541 s each on 16 vCPUs (AMD EPYC, Intel Xeon).", "rev-vdW-DF2 points that relax a cluster, with the search for lower states, in the DFT code, 2 runs (118 atoms): 177 to 621 s each on 16 vCPUs (AMD EPYC, Intel Xeon).", "HSE06+D3(BJ) single point of a cluster on its slab, with the search for lower states, in the DFT code, 2 runs (118 atoms): 46 to 48 s each on one H100.", "r²SCAN+rVV10 single points of a cluster lifted off its slab, with the search for lower states, in the DFT code, 2 runs (6 atoms): 93 to 98 s each on 8 vCPUs (AMD EPYC)."]}